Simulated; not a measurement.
{"series": "Reactions of Ta(CH3)3Cl2 in the gas: abstraction at Ta–Cl", "what_changes": "the other molecule", "about": "These values are gathered from the members' own records, and the series may have further members that aren't given here. A pair of members is compared in the methods that have both. The methods disagree on it if two put it in opposite orders, each by more than any stated margin, and it's otherwise too close to tell if one is within that margin. Signs are counted likewise. A percentage is null where the mean size is within the margin. Agreement between methods doesn't show that they're right.", "quantities": [{"quantity": "the reaction's enthalpy at 298 K, in kJ/mol", "methods_and_checks": ["Single points in def2-TZVPD in PySCF, on ωB97X-D3(BJ) structures (or in a few cases ωB97X-V's) that the learned potential OrbMol-v2 proposed, with harmonic thermal terms. Each is one reaction of free molecules in the gas, which was listed by rule, and the pair may react faster in another way. Against measurements on small molecules, ωB97M-V missed three of our five marks. Its reaction enthalpies are off by 7 kJ/mol on average (8%) in 27 cases with no transition metal, which passed, and by 20 (24%) in 14 with one, which missed. Its 16 rates of abstraction are off threefold on average, which passed. Its 12 other rates are off twentyfold, and their changes between like cases by 106%, which missed. The worst are its only two of transition metals: Ti(NMe2)4 with NH3 is ten million times too slow, for no known reason, and Fe(CO)4 with H2, which changes spin, 20,000 times too fast. Its 20 activation energies are off by 7 kJ/mol (42%), which missed. In that order CCSD(T), which lacks that Ti case, is off by 6%, 16%, elevenfold, eightfold and 21%. Four more cases have no calculated rate. Nearly all the rates are of silanes and germanes, and none is of Mo, W, Ru, Rh or Ir, nor of an exchange between centres, a silylation, an addition to an oxo or a transfer of O."], "members": [{"member": "Ta(CH3)3Cl2 + CH3 → Ta(CH3)3Cl + CH3Cl", "note": "Its own record has doubts.", "ωB97M-V": 62.8, "PW6B95-D3(BJ)": 70.2, "PBE0-D3(BJ)": 69.3, "r²SCAN-D4": 95.2}, {"member": "Ta(CH3)3Cl2 + GeH3 → Ta(CH3)3Cl + GeH3Cl", "note": "Its own record has doubts.", "ωB97M-V": 9.7, "PW6B95-D3(BJ)": 15.9, "PBE0-D3(BJ)": 15.0, "r²SCAN-D4": 29.2}, {"member": "Ta(CH3)3Cl2 + H → Ta(CH3)3Cl + HCl", "note": "Its own record has doubts.", "ωB97M-V": -13.5, "PW6B95-D3(BJ)": -3.7, "PBE0-D3(BJ)": -2.8, "r²SCAN-D4": 4.1}, {"member": "Ta(CH3)3Cl2 + SiCl3 → Ta(CH3)3Cl + SiCl4", "note": "Its own record has doubts.", "ωB97M-V": -46.5, "PW6B95-D3(BJ)": -25.1, "PBE0-D3(BJ)": -26.3, "r²SCAN-D4": -13.0}, {"member": "Ta(CH3)3Cl2 + SiH3 → Ta(CH3)3Cl + SiH3Cl", "note": "Its own record has doubts.", "ωB97M-V": -43.9, "PW6B95-D3(BJ)": -29.7, "PBE0-D3(BJ)": -26.9, "r²SCAN-D4": -13.2}], "agreement": {"margin": 4.0, "all methods": {"on_each_member's_sign": {"agree": 4, "disagree": 1}, "on_each_pair's_order": {"agree": 9, "disagree": 0, "too_close_to_tell": 1}}, "PW6B95-D3(BJ) against ωB97M-V": {"on_each_member's_sign": {"agree": 4, "disagree": 0, "too_close_to_tell": 1}, "on_each_pair's_order": {"agree": 9, "disagree": 0, "too_close_to_tell": 1}, "mean_difference": 11.8, "mean_absolute_difference_as_percent_of_the_mean_size": 33.4, "mean_absolute_difference_in_changes_between_members_as_percent_of_their_mean_size": 13.7}, "PBE0-D3(BJ) against ωB97M-V": {"on_each_member's_sign": {"agree": 4, "disagree": 0, "too_close_to_tell": 1}, "on_each_pair's_order": {"agree": 9, "disagree": 0, "too_close_to_tell": 1}, "mean_difference": 11.9, "mean_absolute_difference_as_percent_of_the_mean_size": 33.8, "mean_absolute_difference_in_changes_between_members_as_percent_of_their_mean_size": 14.8}, "r²SCAN-D4 against ωB97M-V": {"on_each_member's_sign": {"agree": 4, "disagree": 1}, "on_each_pair's_order": {"agree": 9, "disagree": 0, "too_close_to_tell": 1}, "mean_difference": 26.7, "mean_absolute_difference_as_percent_of_the_mean_size": 75.8, "mean_absolute_difference_in_changes_between_members_as_percent_of_their_mean_size": 16.4}}}, {"quantity": "the enthalpy of the fastest path's highest saddle over the free reactants at 298 K, in kJ/mol", "methods_and_checks": ["Single points in def2-TZVPD in PySCF, on ωB97X-D3(BJ) structures (or in a few cases ωB97X-V's) that the learned potential OrbMol-v2 proposed, with harmonic thermal terms. Each is one reaction of free molecules in the gas, which was listed by rule, and the pair may react faster in another way. Against measurements on small molecules, ωB97M-V missed three of our five marks. Its reaction enthalpies are off by 7 kJ/mol on average (8%) in 27 cases with no transition metal, which passed, and by 20 (24%) in 14 with one, which missed. Its 16 rates of abstraction are off threefold on average, which passed. Its 12 other rates are off twentyfold, and their changes between like cases by 106%, which missed. The worst are its only two of transition metals: Ti(NMe2)4 with NH3 is ten million times too slow, for no known reason, and Fe(CO)4 with H2, which changes spin, 20,000 times too fast. Its 20 activation energies are off by 7 kJ/mol (42%), which missed. In that order CCSD(T), which lacks that Ti case, is off by 6%, 16%, elevenfold, eightfold and 21%. Four more cases have no calculated rate. Nearly all the rates are of silanes and germanes, and none is of Mo, W, Ru, Rh or Ir, nor of an exchange between centres, a silylation, an addition to an oxo or a transfer of O."], "members": [{"member": "Ta(CH3)3Cl2 + CH3 → Ta(CH3)3Cl + CH3Cl", "note": "Its own record has doubts.", "ωB97M-V": 85.9, "PW6B95-D3(BJ)": 68.7, "PBE0-D3(BJ)": 66.2, "r²SCAN-D4": 68.6}, {"member": "Ta(CH3)3Cl2 + GeH3 → Ta(CH3)3Cl + GeH3Cl", "note": "Its own record has doubts.", "ωB97M-V": 16.2, "PW6B95-D3(BJ)": 16.7, "PBE0-D3(BJ)": 19.9, "r²SCAN-D4": 35.2}, {"member": "Ta(CH3)3Cl2 + SiH3 → Ta(CH3)3Cl + SiH3Cl", "note": "Its own record has doubts.", "ωB97M-V": -31.5, "PW6B95-D3(BJ)": -23.2, "PBE0-D3(BJ)": -16.4, "r²SCAN-D4": 0.5}], "agreement": {"margin": 4.0, "all methods": {"on_each_member's_sign": {"agree": 2, "disagree": 0, "too_close_to_tell": 1}, "on_each_pair's_order": {"agree": 3, "disagree": 0}}, "PW6B95-D3(BJ) against ωB97M-V": {"on_each_member's_sign": {"agree": 3, "disagree": 0}, "on_each_pair's_order": {"agree": 3, "disagree": 0}, "mean_difference": -2.8, "mean_absolute_difference_as_percent_of_the_mean_size": 19.5, "mean_absolute_difference_in_changes_between_members_as_percent_of_their_mean_size": 21.7}, "PBE0-D3(BJ) against ωB97M-V": {"on_each_member's_sign": {"agree": 3, "disagree": 0}, "on_each_pair's_order": {"agree": 3, "disagree": 0}, "mean_difference": -0.3, "mean_absolute_difference_as_percent_of_the_mean_size": 28.8, "mean_absolute_difference_in_changes_between_members_as_percent_of_their_mean_size": 29.6}, "r²SCAN-D4 against ωB97M-V": {"on_each_member's_sign": {"agree": 2, "disagree": 0, "too_close_to_tell": 1}, "on_each_pair's_order": {"agree": 3, "disagree": 0}, "mean_difference": 11.2, "mean_absolute_difference_as_percent_of_the_mean_size": 51.1, "mean_absolute_difference_in_changes_between_members_as_percent_of_their_mean_size": 42.0}}}]}